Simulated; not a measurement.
{"film": "amorphous In–Ga oxide (In:Ga = 1:2)", "defect": "an added O₂ molecule", "series": "O₂ molecules in amorphous In–Ga oxide (In:Ga = 1:2), from site to site", "method": "Plane-wave PAW DFT in our DFT code, at the one k-point (¼, ¼, ¼) and at the film's own fixed lattice. r²SCAN found the structures, with the middle of a smooth cutoff at 330 eV in the searches and then at 540 eV. HSE06, DD-PBE0 and HISS are single points at those structures, at 510 eV. DD-PBE0 has 1/ε∞ = 0.284 of exact exchange, by the film's calculated ε∞, and HISS is a double range-separated hybrid. An even number of electrons was relaxed without spin, and then tested for a lower magnetic state in r²SCAN, but not in the hybrids. \"HSE06, relaxed\" is no single point, but has each structure converged again in HSE06. At each charge DFT relaxed starting structures about the site. Where a first round of those gave a form of the wanted sort, with an even number of electrons, a learned potential proposed more. The lowest form of that sort was taken, which needn't be the lowest in the cell. Where hops were searched, it then settled, step by step, into any lower minimum that it reaches with its charge kept, either over less than 0.2 eV or, if that minimum is no hop away, by a way no higher than its lowest hop. The film wasn't annealed about it. The two added O stay bonded: as a molecule at 0, a superoxide at −1 and a peroxide at −2. Unlike other even forms, the molecule was relaxed with spin, as a triplet, and has to keep at least 1.4 of its spin of 2 on its own atoms. Two separate added O may lie lower, and so may the charge −4, as two oxide ions. The first starts lay within about 3.5 Å of the chosen O, and were followed wherever they relaxed to. No dispersion correction was added, which would lower a molecule's energy in the film. Its turning and rattling are treated as harmonic vibrations, which is crude in a wide void. A hop moves the defect by over 1.5 Å, or changes which anions are bonded to each other. It keeps its charge all the way, and in r²SCAN has a barrier back of at least 0.15 eV. Ways on which the charge leaves for a band weren't aimed at, and don't count. A hop may only cross the void that it's in, and leaving that can take several times as much, so the lowest doesn't show how mobile it is. It starts beside its cell's widest void, so the barriers to leaving that are probably higher than those between narrower places. Only the triplet's moves to other voids were aimed at, and at most sites only to those in which the molecule has at least 1.6 of its spin. That shuts out narrow voids, and any where it shares its spin with the film's O. A way counts if it keeps 1.4 at every minimum, though it may have less at a saddle. Splitting, or bonding to the film's O as a singlet, may be easier. A hop's barrier is r²SCAN's highest saddle over the start, with no zero-point energy or correction for images. Where it has several, those within 0.1 eV of that one were tested too, and some lower ones, as where its prefactor is large. Its rate adds the waiting time over any of them that lengthens the wait by a quarter or more in some method. An untested one may still be the slowest. A rate is along that one way, and counts no time in any minimum but the start. A hop's end may fall further. A single hop may be undone, so these aren't the activation energies of diffusion. Climbing-image nudged elastic bands (NEBs) ran towards the likeliest neighbouring minima. A saddle was sought at each hump, and any that converged was relaxed down both sides, until saddles, or NEBs with no hump, joined the two ends, or a few rounds had run. The lowest hops found are given, with each sort of end in turn. Rates are from harmonic transition-state theory with quantum modes and no thermal expansion, times Skodje and Truhlar's tunnelling factor for a parabolic barrier. A prefactor is one saddle's rate divided by exp(−barrier/kT), so it includes the zero-point energy, which the barrier leaves out. Every method's rate has r²SCAN's prefactor, in which any other mode within 15 cm⁻¹ of zero counts as 15. The modes are the whole cell's, at the lower cutoff. Structures and charges are r²SCAN's. A way that was still unjoined after a few rounds of NEBs was dropped, unless those put it under every joined hop, in which case more were run. In, Ga and Zn count as bonded to O, F or N within 2.65, 2.35 and 2.5 Å, and to Cl within 0.35 more. Two anions are bonded within 2.1 Å, or 2.3 with Cl. A metal's count of O leaves out an added O₂. Its bond to O is broken or made if it passes that length by 0.15 Å on both sides.", "film's_making": "The film is modelled by 8 cubic, periodic and stoichiometric cells of 180 atoms, with no surface and no hydrogen of their own. A learned potential cooled each from a melt, at 10 K/ps from 1,900 to 700 K, at no pressure. r²SCAN relaxed the cells to zero pressure, though a cube keeps a shear stress of about 1 GPa, and aged them: it put a vacancy (neutral, and +2) or a proton at each O, or a hydride beside each metal atom, relaxed, undid that and relaxed again, and kept any form that was over 0.04 eV lower with no O–O or metal–metal bond. A wider search can still find lower ones. A sputtered or ALD film isn't made so, and its structure may differ.", "known_errors": "At 14 sites of seven such defects in two compositions, r²SCAN's search was repeated with about twice the starts and paths. Two, of F and Cl in an O's place, found lower starts and hadn't ended. Of the others' 14 lowest barriers, eight stayed within 0.05 eV, and six fell, by 3 to 23%, so a lower hop is often missed. Converged again in cells four times as large, in r²SCAN at the lower cutoff, 13 barriers moved by 0.06 eV (root mean square; 4% of their mean), and one of them by about 20%. Another, which moves 26 atoms, didn't converge there. At the same structures, 94 r²SCAN barriers, none of them O₂'s, differed in VASP by 0.05 eV (root mean square; 4% of their mean), and the oxide ion's by 9%. Against the RPA at the same structures, 131 barriers of F, Cl, N₂ and the oxide ion differed by 8% in r²SCAN, 4% in HSE06, 5% in DD-PBE0 and 14% in HISS (root mean squares, over their mean of 1.3 eV). These defects' prefactors weren't tested, and nor was the harmonic approximation.", "lab_check": "We know of no measured barrier or rate that is surely this defect's, so these values are unchecked.", "cell": {"atoms": "In24 Ga48 O108", "side_Å": 13.1, "film's_density_g/cm³": 5.82}, "site": "cell 2, site 134, an O that was chosen beside its cell's widest void", "charges": [{"charge": "0", "start": {"it_is": "a triplet O₂ molecule", "bonds": ["O–O at 1.208 Å"], "its_anions": [{"atom": "O", "its_metals_(and_how_many_O_each_has)": "In at 2.61 Å (5 O)", "Bader_charge_e": -0.07, "spin": 0.9}, {"atom": "O", "its_metals_(and_how_many_O_each_has)": "none", "Bader_charge_e": -0.03, "spin": 0.92}]}, "other_charges'_lowest_forms,_with_electrons_at_the_conduction_edge": {"−1": {"away_Å": 0.5, "over_this_start,_with_that_move_but_no_barrier_eV": {"r²SCAN": -0.56, "HSE06": -0.78, "DD-PBE0": -1.21, "HISS": -1.23, "HSE06, relaxed": -0.79}}, "−2": {"away_Å": 1.5, "over_this_start,_with_that_move_but_no_barrier_eV": {"r²SCAN": -0.89, "HSE06": -1.37, "DD-PBE0": -2.26, "HISS": -2.38, "HSE06, relaxed": -1.41}}}, "search": "12 relaxations at neighbouring places, 3 NEBs and 3 saddles, some of which may be the same", "hops": [{"hop": "O₂ moves to another place", "its_move_Å": 5.44, "saddles_on_the_way": 1, "film's_change": {"furthest_move": "O by 5.99 Å", "move_over_0.5_Å": "2 O"}, "saddle": {"its_unstable_mode_moves_most": "O", "bonds": ["O–O at 1.235 Å"], "its_anions": [{"atom": "O", "its_metals_(and_how_many_O_each_has)": "In at 2.56 Å (5 O)", "Bader_charge_e": -0.06, "spin": 0.93}, {"atom": "O", "its_metals_(and_how_many_O_each_has)": "In at 2.48 Å (5 O)", "Bader_charge_e": -0.15, "spin": 0.79}], "moving_O's_metals": "In at 2.56 Å (5 O)", "atoms_within_3.5_Å_of_the_moving_O_xyz": "O 0.00 0.00 0.00; O -0.99 0.53 -0.52; O 1.15 2.00 -0.08; O 0.15 -2.44 0.25; In -1.96 -1.63 0.21; O -1.53 -0.65 1.96; O 0.51 0.16 -2.61; Ga 0.88 1.83 -1.84; O 1.94 -1.00 1.92; In 0.19 -0.38 2.93; Ga -0.33 2.87 0.73; In 2.61 1.27 1.40; Ga -0.93 -0.97 -2.93; O 1.06 1.58 2.72; O -2.40 -1.37 -1.86; Ga 1.10 -2.93 -1.22; O -1.52 2.27 2.01; O -1.45 3.11 -0.67; O -3.46 0.03 0.53", "imaginary_wavenumber_cm⁻¹": 98}, "end": {"it_is": "a triplet O₂ molecule", "bonds": ["O–O at 1.210 Å"], "its_anions": [{"atom": "O", "its_metals_(and_how_many_O_each_has)": "none", "Bader_charge_e": -0.11, "spin": 0.87}, {"atom": "O", "its_metals_(and_how_many_O_each_has)": "none", "Bader_charge_e": -0.04, "spin": 0.92}]}, "end_over_the_start_eV": {"r²SCAN": 0.39, "HSE06": 0.41, "DD-PBE0": 0.41, "HISS": 0.44, "HSE06, relaxed": 0.41}, "barrier_eV": {"r²SCAN": 2.42, "HSE06": 2.43, "DD-PBE0": 2.45, "HISS": 2.55, "HSE06, relaxed": 2.4}, "barrier's_range_across_methods": {"eV": 0.15, "percent_of_their_mean": 6}, "zero-point_change_eV": 0.02, "rates": {"100 °C": {"prefactor_THz": 4.6, "log10_of_the_rate_per_second": {"r²SCAN": -20.0, "HSE06": -20.2, "DD-PBE0": -20.4, "HISS": -21.8, "HSE06, relaxed": -19.7}, "range_in_decades": 2.1}, "250 °C": {"prefactor_THz": 5.3, "log10_of_the_rate_per_second": {"r²SCAN": -10.6, "HSE06": -10.7, "DD-PBE0": -10.8, "HISS": -11.8, "HSE06, relaxed": -10.3}, "range_in_decades": 1.5}, "400 °C": {"prefactor_THz": 5.7, "log10_of_the_rate_per_second": {"r²SCAN": -5.3, "HSE06": -5.4, "DD-PBE0": -5.6, "HISS": -6.3, "HSE06, relaxed": -5.2}, "range_in_decades": 1.2}}}], "notes": ["In r²SCAN, HSE06, DD-PBE0, HISS and relaxed HSE06, another charge's lowest form lies under the top of every hop that was found, so it may sooner change its charge in a film that has free electrons. Doing so in place may take more."]}], "note_on_the_runs": "A run of rough relaxations has up to four, with the time of all and the steps of the longest.", "run_times": ["rough r²SCAN relaxations of a search, in our DFT code, 3 runs (182 atoms): 1,167 to 1,539 s each on 8 vCPUs (AMD EPYC 9755).", "rough r²SCAN bands, with their saddles and descents, in our DFT code, 3 runs (182 atoms): 1,354 to 18,738 s each on 8 vCPUs (Intel Xeon).", "r²SCAN saddle search and single point, in our DFT code (182 atoms): 3,289 s on 16 vCPUs (Intel Xeon).", "single points in HSE06, DD-PBE0, HISS, with the search for lower states, in our DFT code, 2 runs (182 atoms): 197 to 270 s each on one H100.", "HSE06 saddle search and single point, in our DFT code (182 atoms): 124 s on one H100.", "r²SCAN relaxation and single point, in our DFT code (182 atoms): 1,102 s on 16 vCPUs (AMD EPYC).", "HSE06 relaxation and single point, in our DFT code (182 atoms): 79 s on one H100.", "the whole cell's rough r²SCAN force constants, by finite differences, in our DFT code, 2 runs (182 atoms): 353 to 356 s each on one H100."]}